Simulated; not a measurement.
{"formula": "BaLa4", "space_group": "I4/mmm", "property": "orbital make-up of the electronic states", "method": {"name": "r²SCAN, with Löwdin's projections of the states", "program": "our DFT code", "known_error": "In our tests on 61 crystals, our DFT code and VASP agreed within 0.05 eV on a centre and 1 point on a share nine times in ten, but another choice of orbitals often changes a share by 10 to 60% of itself, and typically moves a centre by 0.1 eV, or by 0.3 for an early metal's d and 0.7 for a metal's p."}, "notes": ["Our DFT code projects the states on free atoms' orbitals, made orthogonal by Löwdin's method, and our own script averages over energy, so counts and shares are approximate.", "A shell's centre is the mean energy of the middle 80% of its filled states, over all its element's atoms, and its marks are the means around their 10% and 90% points. Its count includes its share of the bonds, so a formally empty shell has one too.", "Energies are from the Fermi level, and states are counted down to −12 eV, or −17 for Ba 5p and La 5d. A shell may have gaps between its marks, so its centre is a mean and needn't be a level. Weight in a distant band can pull a mark far out, and the centre too.", "Densities of states are of both spins, and are converged to about 5%, except beside narrow peaks and in dips. Those at the Fermi level are averaged over about 0.1 eV, so beside a steep edge they take in its tail.", "The rest of the states lies in shells that aren't named, such as most elements' outer s, or in no orbital, as between the atoms. Most metals' empty p shells aren't projected on, so their neighbours' counts and shares take in part of that weight.", "The empty d shell of Ba is projected on for the shares, and not for the counts.", "The d shells of Ba and La are wide enough to take in part of the neighbours' states, so their weight in the filled states and at the Fermi level can be too high.", "The f shell of La is empty in the free atom, so its count is mixed in from other states, and its weight in the filled states and at the Fermi level depends much on the projection.", "These states are calculated without spin–orbit coupling, which would split Ba 5p.", "The remaining notes are on the crystal's structure and ground state.", "r²SCAN can give a metal moments that are too large, or that the real one lacks, and can choose the wrong order."], "caution": "The crystal's structure or ground state is in some doubt; see the notes after the results.", "values": {"filled_shells": {"Ba 5p": {"electrons_per_atom": 6.0, "centre_eV": -14.47, "lower_mark_eV": -14.9, "upper_mark_eV": -14.2}, "La 5d": {"electrons_per_atom": 2.3, "centre_eV": -0.96, "lower_mark_eV": -1.6, "upper_mark_eV": -0.3}, "La 4f": {"electrons_per_atom": 0.1, "centre_eV": -0.72, "lower_mark_eV": -1.4, "upper_mark_eV": -0.1}}, "states_at_the_fermi_level_per_eV_per_atom": 1.07, "mean_states_per_eV_per_atom_in_ranges_from_the_fermi_level": {"−1.5 to 0 eV": 1.48, "−0.3 to 0 eV": 0.82, "0 to 0.3 eV": 1.31, "0 to 1.5 eV": 2.07}, "shares_at_the_fermi_level_percent": {"La 5d": 63, "Ba 5d": 22, "La 4f": 6, "the rest": 9}, "states_at_the_fermi_level_per_eV_per_atom_of_its_element": {"Ba 5d": 1.16, "La 5d": 0.84, "La 4f": 0.085}}, "structure": {"cell": {"a": 3.824, "c": 29.336}, "sites": [["Ba", "2a", 0, 0, 0], ["La", "4e", 0, 0, 0.2055], ["La", "4e", 0, 0, 0.3818]], "relaxed_in": "r²SCAN", "starting_structure": "a guess, made by putting other elements into another crystal's structure, and relaxing or resizing it with learned potentials"}, "ground_state": {"method": "r²SCAN", "program": "our DFT code", "energy_above_hull_meV_per_atom": 43, "magnetic_order": "antiferromagnetic", "kind_of_order_is_decided_in_this_method": false}, "notes_on_the_results": {"notes": ["Within 1.5 eV of the Fermi level the density of states, per eV and atom and averaged over about 0.1 eV, is highest (3.74) at the upper end of that range. Within 1.5 eV of the Fermi level it is lowest (0.76) at −0.20 eV.", "The remaining notes are on the crystal's structure and ground state.", "The magnetic order is undecided, since the lowest states are too close to rank with confidence."]}, "run_times": {"this_property": ["Our DFT code, r²SCAN single point with density of states, 2 runs (10 atoms, 243 k-points, 867-point k-mesh for the density of states, spin-polarised): 54 to 61 s each on 16 vCPUs (AMD EPYC).", "Of these, the runs added for the analysis of the shells (methods run: r²SCAN) used 16 vCPU-minutes.", "Of these, the runs added for the analysis of the Fermi level (methods run: r²SCAN) used 14 vCPU-minutes.", "A calculation may also rest on runs that weren't added for it."]}}